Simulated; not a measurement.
{"formula": "Ba2GeN2", "space_group": "Cmce", "property": "Bader charges", "method": {"name": "r²SCAN, with Bader's analysis of the density", "program": "our DFT code", "known_error": "In our tests on over 100 crystals, our DFT code's and VASP's mean charges of an element differed by 0.01 e in the median, and by about 0.3 e at most, in perchlorates, where our DFT code's match a calculation with all the electrons."}, "notes": ["A Bader charge is not an oxidation state: in a salt it's usually smaller, and in an alloy it also counts how the atoms share the space.", "Our own script averages the atoms' charges, and gives any maximum of the density on a bond between two like atoms of a non-metal or metalloid to those atoms.", "Electrons between the atoms, as in an electride, count as an atom's unless the density has a maximum there."], "caution": "The crystal's structure or ground state is in some doubt; see the notes after the results.", "values": {"mean_charges_e": {"Ba": 1.38, "Ge": 0.61, "N": -1.69}, "mean_basin_volumes_Å3": {"Ba": 26.3, "Ge": 22.6, "N": 18.4}}, "structure": {"cell": {"a": 5.857, "b": 11.849, "c": 12.926}, "sites": [["Ba", "8f", 0, 0.0486, 0.1438], ["Ba", "8f", 0, 0.1453, 0.5628], ["Ge", "8f", 0, 0.2415, 0.3275], ["N", "8f", 0, 0.0876, 0.3596], ["N", "8f", 0, 0.164, 0.9416]], "relaxed_in": "r²SCAN", "starting_structure": "a guess, made by putting other elements into another crystal's structure, and relaxing or resizing it with learned potentials"}, "ground_state": {"method": "r²SCAN", "program": "our DFT code", "energy_above_hull_meV_per_atom": 38, "magnetic_order": "none"}, "notes_on_the_results": {"notes": ["The remaining notes are on the crystal's structure and ground state.", "The ground state's bands, in r²SCAN, touch or overlap only slightly, and that functional can close a real gap."]}, "run_times": {"this_property": ["Our DFT code, r²SCAN single point with Bader charges (20 atoms, 240 k-points): 21 s on 16 vCPUs (AMD EPYC)."]}}